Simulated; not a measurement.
{"formula": "Gd6TcO12", "space_group": "R-3", "property": "Bader charges", "method": {"name": "r²SCAN, with Bader's analysis of the density", "program": "our DFT code", "known_error": "In our tests on over 100 crystals, our DFT code's and VASP's mean charges of an element differed by 0.01 e in the median, and by about 0.3 e at most, in perchlorates, where our DFT code's match a calculation with all the electrons."}, "notes": ["Sites are numbered by element in the order of the structure's list, and are given only where an element's atoms differ by 0.05 e or more.", "A Bader charge is not an oxidation state: in a salt it's usually smaller, and in an alloy it also counts how the atoms share the space.", "Our own script averages the atoms' charges, and gives any maximum of the density on a bond between two like atoms of a non-metal or metalloid to those atoms.", "The remaining notes are on the crystal's structure and ground state.", "r²SCAN can choose the wrong magnetic order, or give one to a crystal that really has none."], "caution": "The crystal's structure or ground state is in some doubt; see the notes after the results.", "structure": {"cell": {"a": 9.878, "c": 9.459}, "sites": [["Gd", "18f", 0.0448, 0.2561, 0.6455], ["Tc", "3a", 0, 0, 0], ["O", "18f", 0.0346, 0.2247, 0.4018], ["O", "18f", 0.04, 0.1823, 0.8908]], "relaxed_in": "r²SCAN", "starting_structure": "a guess, made by putting other elements into another crystal's structure, and relaxing or resizing it with learned potentials"}, "values": {"mean_charges_e": {"Gd": 2.15, "Tc": 2.56, "O": -1.29}, "charges_of_unlike_sites_e": {"O1": -1.38, "O2": -1.2}, "mean_basin_volumes_Å3": {"Gd": 14.6, "Tc": 9.3, "O": 14.1}}, "ground_state": {"method": "r²SCAN", "program": "our DFT code", "energy_above_hull_meV_per_atom": 7, "magnetic_order": "ferrimagnetic", "kind_of_order_is_decided_in_this_method": false}, "notes_on_the_results": {"notes": ["The remaining notes are on the crystal's structure and ground state.", "The magnetic order is undecided, since the lowest states are too close to rank with confidence.", "Without a U, the gap in r²SCAN of a compound with moments on an open d shell can be several times too narrow."]}, "run_times": {"this_property": ["Our DFT code, r²SCAN single point with Bader charges (19 atoms, 160 k-points, spin-polarised): 83 s on 16 vCPUs (Intel Xeon)."]}}